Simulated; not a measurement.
{"material": "Cmc2₁ Si₂N₂O(110) on 4H SiC(11-20)", "family": "junctions of semiconductors and insulators", "design": {"substrate": "SiC 4H", "film": "Si2N2O", "fit": 1}, "method": "One abrupt interface between two stoichiometric slabs in vacuum, at 0 K, with the film strained to the substrate. Indices are on the axes of each space group's standard setting. Each crystal was relaxed beforehand in r²SCAN+rVV10 in VASP. The learned potential PET-MAD ranked its faces and endings, and with D3 chose the arrangement, and but for magnetic metals and some other magnets set the film's thinning and inner displacements and each slab's far face, which DFT holds as they are. r²SCAN+rVV10 in our DFT code (PAW, 480 eV, dipole correction) relaxed up to 6 Å on each side of the interface, and the same atoms of each slab alone, for up to three pairs of endings. The values are those of the pair with the highest work of separation less the cost of its two cuts, which is the potential's less what the bare slabs gain in DFT. Band edges are those of the unstrained bulk crystals in HSE06, plus any spin–orbit shift from r²SCAN in VASP, lined up by the atoms' potentials in each slab's middle, and followed to the interface along any field there.", "check_against_measurements": {"summary": "The valence offsets were compared with published measurements on 103 pairs, whatever face was measured, and the conduction offsets on 40, many of them derived from measured gaps. They were 0.91 and 0.93 eV off (root mean square). Half of the valence offsets were within 0.38 eV, but 19 missed by over 1 eV, and the worst by 3.9 eV. Sorted afterwards, those with a face that is said to be made neutral by a partly filled plane, or with a warning of a field, did no better than predicting no change, and those with a gap of over 6 eV were about 1.2 eV off. The work and the dipole are unchecked. About a fifth of the library was added after this comparison: most of its magnets, ordered alloys and semimetals, every crystal of over 24 atoms, and those with Pr, Nd or a noble gas.", "properties": {"valence offset": {"bar": "missed, with a mean error in a change of 0.92 eV, against a bar of 0.35 and 1.76 for predicting no change", "least_change_taken_as_resolved": "0.95 eV"}, "conduction offset": {"bar": "missed, with a mean error in a change of 0.70 eV, against a bar of 0.35 and 1.42 for predicting no change", "least_change_taken_as_resolved": "0.95 eV"}}}, "warnings": ["Nothing tests how far the two crystals would react in time, or whether this interface could be grown. Other faces, endings or oxygen contents can give very different values."], "substrate": {"formula": "SiC", "space_group": "P6_3mc (4H)", "lattice_lengths_A": [3.074, 3.074, 10.063], "face": "(11-20)", "cells_in_the_ending": 1, "outer_planes_before_relaxing": "Si₄C₄, Si₄C₄ at 1.5 Å", "on_the_relaxed_bare_face": "each element's outermost atom lies at a depth of 0.0 Å for C and 0.2 Å for Si", "hse06_gap_eV": 3.14, "r2scan_rvv10_gap_without_spin_orbit_coupling_eV": 2.57, "spin_orbit_coupling_included": false, "bare_ionisation_energy_eV": 6.57, "bare_electron_affinity_eV": 3.43}, "film": {"formula": "Si2N2O", "space_group": "Cmc2_1", "lattice_lengths_A": [8.874, 5.489, 4.849], "face": "(110)", "cells_in_the_ending": 1, "outer_planes_before_relaxing": "SiN, O at 0.6 Å, N at 1.2 Å, Si₂ at 1.6 Å", "on_the_relaxed_bare_face": "each element's outermost atom lies at a depth of 0.0 Å for N, 0.4 Å for Si and 0.5 Å for O", "note": "The lattice lengths are the unstrained crystal's, and the bare levels the strained film's.", "hse06_gap_eV": 6.65, "r2scan_rvv10_gap_without_spin_orbit_coupling_eV": 5.54, "spin_orbit_coupling_included": false, "bare_ionisation_energy_eV": 7.98, "bare_electron_affinity_eV": 1.33}, "fit": "2 cells of Si₂N₂O(110) on 1 of SiC(11-20), with [1-10] along [1-100], in 53.6 Å² and 176 atoms; the film is strained by +3.8% and +2.1% in the plane and −1.7% along its normal", "values": {"valence_offset_eV": -1.95, "conduction_offset_eV": 1.56, "work_of_separation_J_per_m2": 3.14, "shortest_distance_across_A": 1.77, "interface_dipole_eV": -0.54, "alignment": "straddling (type I), with the lower conduction edge in SiC and the higher valence edge in SiC"}, "standard_errors": {}, "definitions": {"valence_offset_eV": "The film's valence edge less the substrate's.", "conduction_offset_eV": "The film's conduction edge less the substrate's.", "work_of_separation_J_per_m2": "The energy to part the interface into two relaxed slabs, with the film still strained.", "shortest_distance_across_A": "The shortest distance between an atom of the substrate and one of the film.", "interface_dipole_eV": "How far joining raises the film's levels against the substrate's, from where a common vacuum level puts them."}, "search": ["the learned potential PET-MAD, with D3's dispersion, relaxed 32 placings, and has a work of separation of 3.17 J/m² for this one", "SiC ends, before relaxing and in one cell of its face, in Si₄C₄, Si₄C₄ at 1.5 Å", "Si₂N₂O ends, before relaxing and in one cell of its face, in SiN, O at 0.6 Å, N at 1.2 Å, Si₂ at 1.6 Å"], "other_endings": [], "bonding": "shortest distance across 1.77 Å (N–Si, the film's atom first); contacts within 1.17 times their covalent radii and 0.7 Å of both atoms' shortest: N–Si 3.7 per nm² at 1.77–1.81 Å, Si–C 3.7 per nm² at 1.85–1.87 Å, O–Si 1.9 per nm² at 2.01 Å", "structure": {"cell_A": [[5.324, 0.0, 0.0], [0.0, 10.063, 0.0], [0.0, 0.0, 50.4]], "symbols": "Si Si Si Si C C C C Si Si Si Si C C C C Si Si Si Si C C C C Si Si Si Si C C C C Si Si Si Si C C C C Si Si Si Si C C C C Si Si Si Si C C C C Si Si Si Si C C C C Si Si Si Si C C C C Si Si Si Si C C C C Si Si Si Si C C C C Si Si Si Si C C C C N Si O N Si Si N O Si N N Si O N Si Si N O Si N N Si O N Si Si N O Si N N Si O N Si Si N O Si N N Si O N Si Si N O Si N N Si O N Si Si N O Si N N Si O N Si Si N O Si N N Si O N Si Si N O Si N", "substrate_atoms": 96, "positions_from_the_learned_potential_A": [[2.85, 0.12, 7.84], [2.47, 5.15, 7.85], [1.08, 2.62, 7.87], [4.24, 7.65, 7.87], [2.64, 1.85, 7.6], [2.68, 6.88, 7.61], [0.9, 4.35, 7.68], [4.42, 9.38, 7.69], [0.02, 10.05, 9.12], [5.3, 5.02, 9.12], [3.54, 2.51, 9.09], [1.78, 7.54, 9.09], [5.3, 1.87, 9.14], [0.02, 6.9, 9.14], [3.55, 4.39, 9.14], [1.77, 9.42, 9.14], [2.67, 10.06, 10.71], [2.65, 5.03, 10.7], [0.88, 2.52, 10.71], [4.44, 7.55, 10.71], [2.66, 1.89, 10.68], [2.66, 6.92, 10.68], [0.87, 4.41, 10.69], [4.45, 9.44, 10.69], [0.0, 10.06, 12.23], [5.32, 5.03, 12.23], [3.55, 2.51, 12.22], [1.78, 7.54, 12.22], [5.32, 1.88, 12.23], [0.0, 6.91, 12.23], [3.55, 4.41, 12.23], [1.78, 9.44, 12.23], [2.66, 10.06, 13.76], [2.66, 5.03, 13.76], [0.89, 2.52, 13.76], [4.44, 7.55, 13.76], [2.66, 1.88, 13.76], [2.66, 6.92, 13.76], [0.89, 4.41, 13.76], [4.44, 9.44, 13.76], [0.0, 10.06, 15.3], [0.0, 5.03, 15.3], [3.55, 2.52, 15.3], [1.77, 7.55, 15.3], [0.0, 1.88, 15.3], [0.0, 6.92, 15.3], [3.55, 4.41, 15.3], [1.77, 9.44, 15.3], [2.66, 10.06, 16.84], [2.66, 5.03, 16.84], [0.89, 2.52, 16.84], [4.44, 7.55, 16.84], [2.66, 1.88, 16.84], [2.66, 6.92, 16.84], [0.89, 4.41, 16.84], [4.44, 9.44, 16.84], [0.0, 10.06, 18.37], [0.0, 5.03, 18.37], [3.55, 2.52, 18.37], [1.77, 7.55, 18.37], [0.0, 1.88, 18.37], [0.0, 6.92, 18.37], [3.55, 4.41, 18.37], [1.77, 9.44, 18.37], [2.67, 10.06, 19.9], [2.65, 5.03, 19.91], [0.89, 2.52, 19.91], [4.44, 7.54, 19.91], [2.66, 1.89, 19.91], [2.66, 6.92, 19.91], [0.88, 4.41, 19.92], [4.44, 9.43, 19.9], [0.02, 0.01, 21.4], [5.3, 5.03, 21.46], [3.54, 2.51, 21.45], [1.78, 7.53, 21.46], [0.0, 1.89, 21.43], [0.0, 6.91, 21.44], [3.53, 4.41, 21.46], [1.79, 9.44, 21.44], [2.71, 0.0, 22.95], [2.62, 5.04, 22.97], [0.86, 2.51, 23.02], [4.47, 7.51, 23.03], [2.64, 1.88, 22.99], [2.68, 6.92, 23.0], [0.84, 4.4, 23.05], [4.46, 9.4, 22.96], [0.17, 0.15, 24.22], [5.21, 5.16, 24.5], [3.57, 2.48, 24.51], [1.75, 7.53, 24.55], [5.26, 1.86, 24.45], [0.05, 6.92, 24.48], [3.45, 4.4, 24.54], [1.84, 9.44, 24.49], [3.78, 4.3, 42.8], [4.16, 2.81, 42.36], [0.34, 2.26, 42.26], [2.97, 1.79, 41.73], [3.22, 0.07, 41.45], [1.54, 2.61, 41.17], [1.74, 4.32, 40.86], [4.38, 5.0, 40.26], [0.61, 0.11, 39.8], [1.04, 1.81, 39.72], [0.74, 4.32, 38.28], [1.14, 2.63, 38.19], [2.66, 2.43, 37.65], [5.32, 1.81, 37.15], [0.25, 0.11, 36.83], [3.89, 2.62, 36.58], [4.14, 4.33, 36.26], [1.48, 4.95, 35.77], [3.0, 0.11, 35.21], [3.41, 1.8, 35.13], [3.1, 4.32, 33.69], [3.51, 2.62, 33.61], [5.04, 2.43, 33.06], [2.37, 1.81, 32.56], [2.63, 0.11, 32.24], [0.94, 2.62, 31.99], [1.19, 4.33, 31.67], [3.86, 4.95, 31.18], [0.05, 0.1, 30.65], [0.45, 1.8, 30.55], [0.22, 4.35, 29.06], [0.51, 2.61, 29.04], [2.01, 2.39, 28.47], [4.65, 1.82, 28.05], [4.91, 0.12, 27.73], [3.25, 2.62, 27.45], [3.47, 4.36, 27.26], [0.77, 4.77, 26.23], [2.35, 0.19, 26.08], [2.83, 1.85, 25.98], [3.78, 9.34, 42.8], [4.16, 7.84, 42.36], [0.34, 7.29, 42.26], [2.97, 6.82, 41.73], [3.22, 5.1, 41.45], [1.54, 7.64, 41.17], [1.74, 9.36, 40.86], [4.38, 10.03, 40.26], [0.61, 5.14, 39.8], [1.04, 6.84, 39.72], [0.74, 9.35, 38.28], [1.14, 7.66, 38.19], [2.66, 7.46, 37.65], [5.32, 6.84, 37.15], [0.25, 5.14, 36.83], [3.89, 7.65, 36.58], [4.14, 9.36, 36.26], [1.48, 9.98, 35.77], [3.0, 5.14, 35.21], [3.41, 6.84, 35.13], [3.1, 9.35, 33.69], [3.51, 7.65, 33.61], [5.04, 7.46, 33.06], [2.37, 6.84, 32.56], [2.63, 5.14, 32.24], [0.94, 7.65, 31.99], [1.19, 9.36, 31.67], [3.86, 9.98, 31.18], [0.06, 5.15, 30.62], [0.47, 6.83, 30.52], [0.03, 9.31, 29.15], [0.56, 7.66, 29.0], [2.11, 7.59, 28.49], [4.76, 6.84, 27.89], [4.97, 5.13, 27.64], [3.28, 7.67, 27.32], [3.59, 9.37, 26.96], [0.94, 10.06, 26.87], [2.52, 5.11, 26.01], [2.58, 6.83, 25.99]], "relaxed_positions_A": [[2.85, 0.12, 7.84], [2.47, 5.15, 7.85], [1.08, 2.62, 7.87], [4.24, 7.65, 7.87], [2.64, 1.85, 7.6], [2.68, 6.88, 7.61], [0.9, 4.35, 7.68], [4.42, 9.38, 7.69], [0.02, 10.05, 9.12], [5.3, 5.02, 9.12], [3.54, 2.51, 9.09], [1.78, 7.54, 9.09], [5.3, 1.87, 9.14], [0.02, 6.9, 9.14], [3.55, 4.39, 9.14], [1.77, 9.42, 9.14], [2.67, 10.06, 10.71], [2.65, 5.03, 10.7], [0.88, 2.52, 10.71], [4.44, 7.55, 10.71], [2.66, 1.89, 10.68], [2.66, 6.92, 10.68], [0.87, 4.41, 10.69], [4.45, 9.44, 10.69], [0.0, 10.06, 12.23], [5.32, 5.03, 12.23], [3.55, 2.51, 12.22], [1.78, 7.54, 12.22], [5.32, 1.88, 12.23], [0.0, 6.91, 12.23], [3.55, 4.41, 12.23], [1.78, 9.44, 12.23], [2.66, 10.06, 13.76], [2.66, 5.03, 13.76], [0.89, 2.52, 13.76], [4.44, 7.55, 13.76], [2.66, 1.88, 13.76], [2.66, 6.92, 13.76], [0.89, 4.41, 13.76], [4.44, 9.44, 13.76], [0.0, 10.06, 15.3], [0.0, 5.03, 15.3], [3.55, 2.52, 15.3], [1.77, 7.55, 15.3], [0.0, 1.88, 15.3], [0.0, 6.92, 15.3], [3.55, 4.41, 15.3], [1.77, 9.44, 15.3], [2.66, 10.06, 16.84], [2.66, 5.03, 16.84], [0.89, 2.52, 16.84], [4.44, 7.55, 16.84], [2.66, 1.88, 16.84], [2.66, 6.92, 16.84], [0.89, 4.41, 16.84], [4.44, 9.44, 16.84], [0.0, 10.06, 18.37], [0.0, 5.03, 18.37], [3.55, 2.52, 18.37], [1.77, 7.55, 18.37], [0.0, 1.88, 18.37], [0.0, 6.92, 18.37], [3.55, 4.41, 18.37], [1.77, 9.44, 18.37], [2.67, 10.06, 19.9], [2.66, 5.03, 19.91], [0.88, 2.52, 19.91], [4.44, 7.54, 19.92], [2.66, 1.88, 19.91], [2.66, 6.92, 19.91], [0.88, 4.41, 19.93], [4.44, 9.43, 19.91], [0.02, 0.01, 21.42], [5.3, 5.04, 21.47], [3.54, 2.51, 21.45], [1.78, 7.54, 21.46], [0.0, 1.9, 21.44], [0.0, 6.92, 21.44], [3.52, 4.41, 21.46], [1.79, 9.44, 21.44], [2.71, 0.0, 22.95], [2.62, 5.04, 22.98], [0.87, 2.5, 23.03], [4.47, 7.51, 23.04], [2.64, 1.88, 22.99], [2.68, 6.92, 23.01], [0.84, 4.4, 23.06], [4.45, 9.41, 22.97], [0.16, 0.14, 24.25], [5.2, 5.16, 24.51], [3.57, 2.48, 24.51], [1.75, 7.53, 24.56], [5.28, 1.87, 24.48], [0.04, 6.93, 24.51], [3.45, 4.4, 24.55], [1.83, 9.44, 24.5], [3.78, 4.3, 42.82], [4.16, 2.81, 42.38], [0.34, 2.26, 42.28], [2.97, 1.79, 41.75], [3.22, 0.07, 41.47], [1.54, 2.61, 41.19], [1.74, 4.32, 40.88], [4.38, 5.0, 40.28], [0.61, 0.11, 39.82], [1.04, 1.81, 39.74], [0.74, 4.32, 38.3], [1.14, 2.63, 38.21], [2.66, 2.43, 37.67], [5.32, 1.81, 37.17], [0.25, 0.11, 36.85], [3.89, 2.62, 36.6], [4.14, 4.33, 36.28], [1.48, 4.95, 35.79], [3.0, 0.11, 35.23], [3.41, 1.8, 35.15], [3.1, 4.32, 33.71], [3.51, 2.62, 33.63], [5.04, 2.43, 33.08], [2.37, 1.81, 32.58], [2.63, 0.11, 32.26], [0.94, 2.62, 32.01], [1.19, 4.33, 31.69], [3.86, 4.95, 31.2], [0.05, 0.1, 30.66], [0.45, 1.8, 30.57], [0.22, 4.35, 29.08], [0.52, 2.61, 29.05], [2.02, 2.38, 28.49], [4.66, 1.82, 28.07], [4.92, 0.12, 27.74], [3.25, 2.62, 27.47], [3.47, 4.36, 27.28], [0.78, 4.77, 26.26], [2.35, 0.18, 26.09], [2.84, 1.84, 25.99], [3.78, 9.34, 42.82], [4.16, 7.84, 42.38], [0.34, 7.29, 42.28], [2.97, 6.82, 41.75], [3.22, 5.1, 41.47], [1.54, 7.64, 41.19], [1.74, 9.36, 40.88], [4.38, 10.03, 40.28], [0.61, 5.14, 39.82], [1.04, 6.84, 39.74], [0.74, 9.35, 38.3], [1.14, 7.66, 38.21], [2.66, 7.46, 37.67], [5.32, 6.84, 37.17], [0.25, 5.14, 36.85], [3.89, 7.65, 36.6], [4.14, 9.36, 36.28], [1.48, 9.98, 35.79], [3.0, 5.14, 35.23], [3.41, 6.83, 35.15], [3.1, 9.35, 33.71], [3.51, 7.65, 33.63], [5.04, 7.46, 33.08], [2.37, 6.84, 32.58], [2.63, 5.14, 32.26], [0.94, 7.65, 32.01], [1.19, 9.36, 31.69], [3.86, 9.98, 31.2], [0.06, 5.15, 30.64], [0.47, 6.83, 30.54], [0.03, 9.31, 29.17], [0.56, 7.66, 29.01], [2.12, 7.58, 28.52], [4.76, 6.84, 27.92], [4.98, 5.13, 27.65], [3.28, 7.67, 27.34], [3.6, 9.36, 26.97], [0.96, 10.06, 26.9], [2.54, 5.11, 26.02], [2.58, 6.83, 26.01]], "largest_force_eV_per_A": 0.074}, "run_times": ["structure search with the learned potential PET-MAD and D3 (176 atoms): 1,434 s on 16 vCPUs (AMD EPYC).", "r²SCAN+rVV10 potentials and edges of a bulk crystal in our DFT code, 2 runs (8 to 10 atoms): 9 to 12 s each on 16 vCPUs (AMD EPYC).", "HSE06 band edges of a bulk crystal in our DFT code, 2 runs (8 to 10 atoms): 6 to 7 s each on 16 vCPUs (AMD EPYC).", "r²SCAN+rVV10 relaxation of a slab in our DFT code, 3 runs (80 to 176 atoms): 51 to 200 s each on 16 vCPUs (AMD EPYC, Intel Xeon).", "r²SCAN+rVV10 single point of a slab in our DFT code, 3 runs (80 to 176 atoms): 17 to 58 s each on 16 vCPUs (AMD EPYC)."]}